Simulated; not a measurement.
{"property": "nucleation of a metal on a surface: a small cluster, flat against heaped", "metal": "Ag", "atoms": 2, "substrate": "bare TiN(111), ending in Ti", "series": ["Ag clusters on bare TiN(111), ending in Ti, by the number of atoms", "Clusters of 2 atoms on bare TiN(111), ending in Ti, by the metal", "Clusters of 2 Ag atoms, by the substrate"], "slab": "The slab was cut from the bulk crystal, with 7 atomic layers, of which 4 are Ti. The lowest 3 are held at the bulk's places. A held layer of O covers its back. Its cell has 96 atoms. This slab's lowest state is magnetic in r²SCAN+rVV10, and more weakly so in RPBE, which wasn't checked against a measurement.", "method": "Plane-wave PAW DFT, with a dipole correction, a 3×3 k-mesh and 0.15 eV of Gaussian smearing, from which the energies are extrapolated to none. PBEsol (cutoff 510 eV) chose the structures. r²SCAN+rVV10 (570 eV) and RPBE (510 eV) relaxed those again wherever they give a value, with no wider search. All are on r²SCAN+rVV10's lattice. In the DFT code each final energy had a search for lower electronic states with collinear spins, which doesn't try every magnetic order. There is no spin–orbit, zero-point or thermal term, and no vibrations were calculated. The free atom is in each method's lowest state, which needn't be the real atom's.", "search": "The learned potentials PET-MAD-S v1.6.0 and PET-OMat-S v1.0.0 (with D3) and a third one relaxed 350 random, grown and altered starts, and any that split or came within 4.3 Å of its periodic image was dropped. PBEsol at 450 eV on a 2×2 k-mesh shifted off Γ began to relax 13 of their low structures, and went on with 6, of which 2 had the full settings. A potential also chose some of the relaxations' steps, but every structure here ends on DFT's own forces (at most 0.06 eV/Å, or 0.08 in the other relaxed methods).", "definitions": "A cluster is heaped if an atom sits on top of others, or stands over 1.2 Å above one and clearly further from the slab, so an upright one counts. Any other is called flat, and can be tilted, puckered or even three-dimensional. Either may be a saddle. One under which a bond of the slab has parted counts apart, as reacted. Reactions, alloying and defects weren't searched for. But for their difference, the energies are of the lower of flat and heaped, and a positive binding is a gain.", "known_errors": "This method missed our own marks against measurements. In r²SCAN+rVV10, dimers' binding on metals had a median error of 47% (0.09 eV; always guessing the measured median gives 34%), too strong in 6 of 14, with the right sign in 10 of 11 changes over 0.1 eV. Lone atoms' binding, nearly all on metals, had a median error of 26% (0.53 eV; always guessing the measured median gives 15%), too strong in 21 of 26, with the right sign in 48 of 62 changes over 0.1 eV. Whether the flat cluster of six is the lower gave the observed wetting in 50 of 59 pairs, and wrongly said 'wets' in 9 and 'does not wet' in 0, while guessing that metals alone are wetted gets 50. No nitride, silica or passivated face was among these. A search of twice the effort from another seed, on 25 random pairs of this sort, ended over 0.1 eV lower for 8 of 129 structures and as much higher for 1 (by at most 1.2 eV, or 11% of that one's binding against free atoms). It found 6 forms that the first hadn't, and missed 3. With a denser mesh (and a metal one layer thicker) or a wider sheet, the binding per atom of 12 clusters of four against free atoms moved by at most 0.09 eV (2%). Heaped less flat moved by at most 0.11 eV (10% of its mean size), but for one case whose new search missed the lowest heap, by 2.0 eV.", "doubts": ["Some of these results are doubtful; see the notes after them."], "energies_eV": {"binding per atom, against lone adatoms": {"PBEsol": 0.07, "r²SCAN+rVV10": 0.08, "RPBE": 0.03}, "binding of the last atom, against a lone adatom": {"PBEsol": 0.14, "r²SCAN+rVV10": 0.17, "RPBE": 0.06}, "energy per atom over the bulk metal": {"PBEsol": -0.25, "r²SCAN+rVV10": -0.14, "RPBE": -0.51}, "binding per atom, against free atoms": {"PBEsol": 3.34, "r²SCAN+rVV10": 3.31, "RPBE": 2.53}}, "agreement_on_the_sign": {"binding per atom, against lone adatoms": "too close to tell, as a value is within 0.04 eV of zero"}, "forms_not_found": {"heaped": "Of the heaped structures that PBEsol followed, 5 became flat."}, "structures_in_PBEsol": {"surface_cell_ang": [[10.35, 0.0], [-5.17, 8.96]], "flat": {"shape": "a line", "raised_atoms": 0, "distances_between_neighbours_ang": [3.0], "each_atom's_nearest_in_the_slab_ang": ["Ti 2.64, Ti 2.80, Ti 2.82", "Ti 2.64, Ti 2.79, Ti 2.80"], "heights_over_the_clean_slab's_highest_atom_but_H_ang": [2.11, 2.11], "largest_move_of_a_slab_atom_but_H_ang": 0.06, "bader_charge_e": -1.2, "atoms'_Hirshfeld_moments_muB": [0.1, 0.1], "moment_of_the_cell_muB": 5.1, "work_function_eV": 4.16, "binding_within_the_cluster_lifted_off_and_frozen_eV": 1.51, "binding_of_that_frozen_cluster_to_the_slab_eV": 5.17, "distance_to_its_periodic_image_ang": 7.3, "atoms_from_its_middle_ang": ["Ag 1.50 -0.01 0.00", "Ag -1.50 0.01 0.00"], "nearest_slab_atoms_ang": ["Ti 0.01 0.01 -2.17", "Ti -2.57 1.50 -2.11", "Ti -2.57 -1.48 -2.11", "Ti 2.61 -1.49 -2.11", "Ti 2.61 1.50 -2.11", "N -1.73 0.01 -3.23"]}}, "lone_adatom": {"binding_against_the_free_atom_eV": {"PBEsol": 3.27, "r²SCAN+rVV10": 3.23, "RPBE": 2.5}, "in_PBEsol": {"each_atom's_nearest_in_the_slab_ang": ["Ti 2.72, Ti 2.73, Ti 2.74"], "heights_over_the_clean_slab's_highest_atom_but_H_ang": [2.1], "largest_move_of_a_slab_atom_but_H_ang": 0.02, "bader_charge_e": -0.64, "atoms'_Hirshfeld_moments_muB": [0.1], "moment_of_the_cell_muB": 5.9, "work_function_eV": 4.33}}, "free_atom's_unpaired_electrons": {"PBEsol": 1.0, "r²SCAN+rVV10": 1.0, "RPBE": 1.0}, "bulk_metal_cohesive_energy_eV": {"PBEsol": 3.09, "r²SCAN+rVV10": 3.17, "RPBE": 2.02}, "clean_slab_in_PBEsol": {"work_function_eV": 4.6}, "notes_on_the_results": {"doubts": ["The program questioned the state or energy of the lone adatom in r²SCAN+rVV10 (unconfirmed_state), the lone adatom in RPBE (unconfirmed_state), the flat cluster in PBEsol (unconfirmed_state), the flat cluster in r²SCAN+rVV10 (unconfirmed_state) and the flat cluster in RPBE (unconfirmed_state).", "The clean slab is magnetic in PBEsol, r²SCAN+rVV10 and RPBE, which may be an artefact, and the energies there include whatever of that magnetism the metal quenches."]}, "run_times": ["relaxations with a learned potential, and not DFT, 5 runs (97 to 98 atoms): 1 to 14 s each on one shared H100.", "search for a cluster's structures on the learned potential PET-MAD-S v1.6.0, 2 runs (97 to 98 atoms): 106 to 223 s each on 8 vCPUs (AMD EPYC, Intel Xeon).", "search for a cluster's structures on the learned potential PET-OMat-S v1.0.0, 2 runs (97 to 98 atoms): 98 to 252 s each on 8 vCPUs (Intel Xeon).", "PBEsol points of a first look at a cluster, in the DFT code, 5 runs (97 to 98 atoms): 89 to 1,068 s each on 16 vCPUs (AMD EPYC, Intel Xeon).", "PBEsol points of a first look at a cluster (first steps chosen on PET-MAD-S v1.6.0, corrected to them), in the DFT code, 4 runs (97 to 98 atoms): 94 to 567 s each on 16 vCPUs (AMD EPYC, Intel Xeon).", "PBEsol points of a first look at a cluster (first steps chosen on PET-OMat-S v1.0.0, corrected to them), in the DFT code, 12 runs (97 to 98 atoms): 78 to 1,121 s each on 16 vCPUs (AMD EPYC, Intel Xeon).", "PBEsol points that relax a cluster (first steps chosen on PET-MAD-S v1.6.0, corrected to them), in the DFT code, 2 runs (97 to 98 atoms): 80 to 219 s each on 16 vCPUs (AMD EPYC).", "PBEsol points that relax a cluster, in the DFT code (98 atoms): 65 s on 16 vCPUs (AMD EPYC).", "PBEsol points that relax a cluster (first steps chosen on PET-OMat-S v1.0.0, corrected to them), in the DFT code, 4 runs (97 to 98 atoms): 394 to 468 s each on 16 vCPUs (AMD EPYC, Intel Xeon).", "PBEsol points that relax a cluster, with the search for lower states (first steps chosen on PET-OMat-S v1.0.0, corrected to them), in the DFT code, 3 runs (97 to 98 atoms): 681 to 917 s each on 32 vCPUs (AMD EPYC, Intel Xeon).", "r²SCAN+rVV10 points that relax a cluster, with the search for lower states (first steps chosen on PET-OMat-S v1.0.0, corrected to them), in the DFT code (98 atoms): 1,180 s on 32 vCPUs (AMD EPYC).", "RPBE points that relax a cluster, with the search for lower states (first steps chosen on PET-OMat-S v1.0.0, corrected to them), in the DFT code (98 atoms): 581 s on 32 vCPUs (AMD EPYC).", "PBEsol single points of a cluster lifted off its slab, with the search for lower states, in the DFT code (2 atoms): 10 s on 8 vCPUs (AMD EPYC 9755).", "r²SCAN+rVV10 relaxation of a clean slab (96 atoms): 1,530 s on 16 vCPUs (AMD EPYC).", "PBEsol relaxation of a clean slab, 2 runs (96 atoms): 63 to 603 s each on 16 vCPUs (AMD EPYC).", "test of whether clusters break a slab's bonds, on the learned potential PET-MAD-S v1.6.0 (100 atoms): 135 s on 4 vCPUs (AMD EPYC).", "test of whether clusters break a slab's bonds, on the learned potential PET-OMat-S v1.0.0 (100 atoms): 136 s on 4 vCPUs (AMD EPYC).", "drawing of a cluster's random starts, 14 runs (97 to 102 atoms): 2 to 4 s each on 4 vCPUs (AMD EPYC, Intel Xeon).", "PBEsol points that relax a cluster, with the search for lower states (first steps chosen on PET-MAD-S v1.6.0, corrected to them), in the DFT code (97 atoms): 835 s on 32 vCPUs (Intel Xeon).", "r²SCAN+rVV10 points that relax a cluster, with the search for lower states (first steps chosen on PET-MAD-S v1.6.0, corrected to them), in the DFT code (97 atoms): 3,040 s on 32 vCPUs (Intel Xeon).", "RPBE relaxation of a clean slab, 2 runs (96 atoms): 60 to 536 s each on 16 vCPUs (AMD EPYC).", "RPBE points that relax a cluster, with the search for lower states (first steps chosen on PET-MAD-S v1.6.0, corrected to them), in the DFT code (97 atoms): 1,270 s on 32 vCPUs (AMD EPYC 9755).", "PBEsol single point of a clean slab, with the search for lower states, in the DFT code (96 atoms): 667 s on 16 vCPUs (AMD EPYC).", "PBEsol states of a free atom in the DFT code (1 atoms): 12 s on 8 vCPUs (AMD EPYC).", "PBEsol relaxation of a bulk metal in the DFT code (1 atoms): 8 s on 8 vCPUs (AMD EPYC).", "r²SCAN+rVV10 single point of a clean slab, with the search for lower states, in the DFT code (96 atoms): 1,490 s on 16 vCPUs (AMD EPYC).", "r²SCAN+rVV10 states of a free atom in the DFT code (1 atoms): 38 s on 8 vCPUs (AMD EPYC).", "r²SCAN+rVV10 relaxation of a bulk metal in the DFT code (1 atoms): 9 s on 8 vCPUs (AMD EPYC).", "RPBE single point of a clean slab, with the search for lower states, in the DFT code (96 atoms): 552 s on 16 vCPUs (AMD EPYC).", "RPBE states of a free atom in the DFT code (1 atoms): 11 s on 8 vCPUs (AMD EPYC).", "RPBE relaxation of a bulk metal in the DFT code (1 atoms): 8 s on 8 vCPUs (AMD EPYC)."]}